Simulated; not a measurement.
{"series": "Single impacts of Ar at 35 eV on bare monoclinic HfO₂(-111), along the normal", "what_changes": "the aim", "about": "These values are gathered from the members' own records, and the series may have further members that aren't given here. A pair of members is compared in the methods that have both. The methods disagree on it if two put it in opposite orders, each by more than any stated margin, and it's otherwise too close to tell if one is within that margin. Signs are counted likewise. A percentage is null where the mean size is within the margin. Agreement between methods doesn't show that they're right.", "quantities": [{"quantity": "the share of its energy that the projectile takes away, in %", "methods_and_checks": ["Each value is from one trajectory of a neutral atom into a slab at rest, by Born–Oppenheimer dynamics in VASP in the functional that is named. It hasn't been checked against measurements. The periodic cells are small, which can change what leaves and the damage. Such cells were tested against much larger ones with Ar, on a learned potential. Where either cell lost an atom off its top, both lost as many in about 70%. The counts of broken bonds differed by 28% of their mean. Bonds are judged by distance."], "members": [{"member": "a point 0.1 Å from the highest Hf atom", "note": "In r²SCAN: The Ar is reflected, and keeps 15.52 eV (44.3% of its energy). Nothing else leaves within 590 fs. No bond is left broken or new. Its own record lists a doubt.", "r²SCAN": 44.3}, {"member": "a point 0.1 Å from the highest atom, which is O", "note": "In r²SCAN: The Ar is reflected, and keeps 0.66 eV (1.9% of its energy). Nothing else leaves within 295 fs. Once relaxed, atoms of the slab that have moved by over 1 Å: 3 O (the deepest began 2.5 Å beneath the host's top), of which 2 took a like atom's place. The furthest move is 2.77 Å. Bonds between its remaining atoms that are broken: 3 Hf–O. New ones: 4 Hf–O (2.05 to 2.50 Å).", "r²SCAN": 1.9}, {"member": "a point 0.1 Å from the middle of the widest gap between the top atoms", "note": "In r²SCAN: The Ar is reflected, and keeps 4.29 eV (12.3% of its energy). Nothing else leaves within 222 fs. Once relaxed, atoms of the slab that have moved by over 1 Å: 3 O (the deepest began 3.1 Å beneath the host's top), of which 2 took a like atom's place. The furthest move is 2.54 Å. Bonds between its remaining atoms that are broken: 5 Hf–O. New ones: 6 Hf–O (2.04 to 2.90 Å).", "r²SCAN": 12.3}, {"member": "point 1 of an evenly scattered sequence", "note": "In r²SCAN: The Ar is reflected, and keeps 2.55 eV (7.3% of its energy). Nothing else leaves within 371 fs. No bond is left broken or new.", "r²SCAN": 7.3}]}, {"quantity": "the projectile's greatest depth beneath the host's highest atom, in Å", "methods_and_checks": ["Each value is from one trajectory of a neutral atom into a slab at rest, by Born–Oppenheimer dynamics in VASP in the functional that is named. It hasn't been checked against measurements."], "members": [{"member": "a point 0.1 Å from the highest Hf atom", "note": "Its own record lists a doubt.", "r²SCAN": -0.5}, {"member": "a point 0.1 Å from the highest atom, which is O", "r²SCAN": -0.23}, {"member": "a point 0.1 Å from the middle of the widest gap between the top atoms", "r²SCAN": 1.3}, {"member": "point 1 of an evenly scattered sequence", "r²SCAN": 1.17}]}, {"quantity": "the greatest kinetic energy of any of the slab's atoms, in eV", "methods_and_checks": ["Each value is from one trajectory of a neutral atom into a slab at rest, by Born–Oppenheimer dynamics in VASP in the functional that is named. It hasn't been checked against measurements."], "members": [{"member": "a point 0.1 Å from the highest Hf atom", "note": "Its own record lists a doubt.", "r²SCAN": 16.43}, {"member": "a point 0.1 Å from the highest atom, which is O", "r²SCAN": 12.77}, {"member": "a point 0.1 Å from the middle of the widest gap between the top atoms", "r²SCAN": 6.39}, {"member": "point 1 of an evenly scattered sequence", "r²SCAN": 10.39}]}, {"quantity": "the potential energy at the step with the greatest force on the projectile, in eV", "methods_and_checks": ["Single points in VASP on structures from one r²SCAN trajectory for each member, counted from the slab at rest and the projectile far away. All the methods share those structures, and what an impact leaves is partly chance, so their agreement doesn't make a jump between members a trend. No such energy has been checked against a measurement."], "members": [{"member": "a point 0.1 Å from the highest Hf atom", "note": "Its own record lists a doubt.", "r²SCAN": 28.75, "r²SCAN+rVV10": 28.57, "PBEsol": 27.83, "RPBE": 29.56, "HSE06": 28.61}, {"member": "a point 0.1 Å from the highest atom, which is O", "r²SCAN": 14.86, "r²SCAN+rVV10": 14.71, "PBEsol": 14.09, "RPBE": 15.28}, {"member": "a point 0.1 Å from the middle of the widest gap between the top atoms", "r²SCAN": 17.42, "r²SCAN+rVV10": 17.16, "PBEsol": 16.31, "RPBE": 18.34}, {"member": "point 1 of an evenly scattered sequence", "r²SCAN": 16.72, "r²SCAN+rVV10": 16.48, "PBEsol": 15.71, "RPBE": 17.55, "HSE06": 16.72}], "agreement": {"margin": 0.2, "all methods": {"on_each_member's_sign": {"agree": 4, "disagree": 0}, "on_each_pair's_order": {"agree": 6, "disagree": 0}}, "r²SCAN+rVV10 against r²SCAN": {"on_each_member's_sign": {"agree": 4, "disagree": 0}, "on_each_pair's_order": {"agree": 6, "disagree": 0}, "mean_difference": -0.207, "mean_absolute_difference_as_percent_of_the_mean_size": 1.1, "mean_absolute_difference_in_changes_between_members_as_percent_of_their_mean_size": 0.9}, "PBEsol against r²SCAN": {"on_each_member's_sign": {"agree": 4, "disagree": 0}, "on_each_pair's_order": {"agree": 6, "disagree": 0}, "mean_difference": -0.953, "mean_absolute_difference_as_percent_of_the_mean_size": 4.9, "mean_absolute_difference_in_changes_between_members_as_percent_of_their_mean_size": 2.6}, "RPBE against r²SCAN": {"on_each_member's_sign": {"agree": 4, "disagree": 0}, "on_each_pair's_order": {"agree": 6, "disagree": 0}, "mean_difference": 0.745, "mean_absolute_difference_as_percent_of_the_mean_size": 3.8, "mean_absolute_difference_in_changes_between_members_as_percent_of_their_mean_size": 3.6}, "HSE06 against r²SCAN": {"on_each_member's_sign": {"agree": 2, "disagree": 0}, "on_each_pair's_order": {"agree": 1, "disagree": 0}, "mean_difference": -0.07, "mean_absolute_difference_as_percent_of_the_mean_size": 0.3, "mean_absolute_difference_in_changes_between_members_as_percent_of_their_mean_size": 1.2}}}, {"quantity": "the lasting energy of the relaxed slab and of all that left it, in eV", "methods_and_checks": ["Single points in VASP on structures from one r²SCAN trajectory for each member, counted from the slab at rest and the projectile far away. All the methods share those structures, and what an impact leaves is partly chance, so their agreement doesn't make a jump between members a trend. No such energy has been checked against a measurement. The periodic cells are small, which can change what leaves and the damage. Such cells were tested against much larger ones with Ar, on a learned potential. Where either cell lost an atom off its top, both lost as many in about 70%. The counts of broken bonds differed by 28% of their mean. Bonds are judged by distance."], "members": [{"member": "a point 0.1 Å from the highest Hf atom", "note": "No bond is left broken or new. Its own record lists a doubt."}, {"member": "a point 0.1 Å from the highest atom, which is O", "r²SCAN": 1.44, "r²SCAN+rVV10": 1.45, "PBEsol": 1.3, "RPBE": 1.19}, {"member": "a point 0.1 Å from the middle of the widest gap between the top atoms", "r²SCAN": 2.73, "r²SCAN+rVV10": 2.65, "PBEsol": 2.49, "RPBE": 2.85}, {"member": "point 1 of an evenly scattered sequence", "note": "No bond is left broken or new."}], "agreement": {"margin": 0.3, "all methods": {"on_each_member's_sign": {"agree": 2, "disagree": 0}, "on_each_pair's_order": {"agree": 1, "disagree": 0}}, "r²SCAN+rVV10 against r²SCAN": {"on_each_member's_sign": {"agree": 2, "disagree": 0}, "on_each_pair's_order": {"agree": 1, "disagree": 0}, "mean_difference": -0.035, "mean_absolute_difference_as_percent_of_the_mean_size": 2.2, "mean_absolute_difference_in_changes_between_members_as_percent_of_their_mean_size": 7.0}, "PBEsol against r²SCAN": {"on_each_member's_sign": {"agree": 2, "disagree": 0}, "on_each_pair's_order": {"agree": 1, "disagree": 0}, "mean_difference": -0.19, "mean_absolute_difference_as_percent_of_the_mean_size": 9.1, "mean_absolute_difference_in_changes_between_members_as_percent_of_their_mean_size": 7.8}, "RPBE against r²SCAN": {"on_each_member's_sign": {"agree": 2, "disagree": 0}, "on_each_pair's_order": {"agree": 1, "disagree": 0}, "mean_difference": -0.065, "mean_absolute_difference_as_percent_of_the_mean_size": 8.9, "mean_absolute_difference_in_changes_between_members_as_percent_of_their_mean_size": 28.7}}}]}